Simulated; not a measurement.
{"material": "P4/nmm LaSF(001) on P2₁/c XeF₄(10-2)", "family": "junctions of semiconductors and insulators", "design": {"substrate": "XeF4", "film": "LaSF", "fit": 1}, "method": "One abrupt interface between two stoichiometric slabs in vacuum, at 0 K, with the film strained to the substrate. Indices are on the axes of each space group's standard setting. Each crystal was relaxed beforehand in r²SCAN+rVV10 in VASP. The learned potential PET-MAD ranked its faces and endings, and with D3 chose the arrangement, and but for magnetic metals and some other magnets set the film's thinning and inner displacements and each slab's far face, which DFT holds as they are. r²SCAN+rVV10 in our DFT code (PAW, 480 eV, dipole correction) relaxed up to 6 Å on each side of the interface, and the same atoms of each slab alone, for up to three pairs of endings. The values are those of the pair with the highest work of separation less the cost of its two cuts, which is the potential's less what the bare slabs gain in DFT. Band edges are those of the unstrained bulk crystals in HSE06, plus any spin–orbit shift from r²SCAN in VASP, lined up by the atoms' potentials in each slab's middle, and followed to the interface along any field there.", "check_against_measurements": {"summary": "The valence offsets were compared with published measurements on 103 pairs, whatever face was measured, and the conduction offsets on 40, many of them derived from measured gaps. They were 0.91 and 0.93 eV off (root mean square). Half of the valence offsets were within 0.38 eV, but 19 missed by over 1 eV, and the worst by 3.9 eV. Sorted afterwards, those with a face that is said to be made neutral by a partly filled plane, or with a warning of a field, did no better than predicting no change, and those with a gap of over 6 eV were about 1.2 eV off. The work and the dipole are unchecked. About a fifth of the library was added after this comparison: most of its magnets, ordered alloys and semimetals, every crystal of over 24 atoms, and those with Pr, Nd or a noble gas.", "properties": {"valence offset": {"bar": "missed, with a mean error in a change of 0.92 eV, against a bar of 0.35 and 1.76 for predicting no change", "least_change_taken_as_resolved": "0.95 eV"}, "conduction offset": {"bar": "missed, with a mean error in a change of 0.70 eV, against a bar of 0.35 and 1.42 for predicting no change", "least_change_taken_as_resolved": "0.95 eV"}}}, "warnings": ["Nothing tests how far the two crystals would react in time, or whether this interface could be grown. Other faces, endings or oxygen contents can give very different values."], "caution": "Some of these results are doubtful; see the notes after them.", "substrate": {"formula": "XeF4", "space_group": "P2_1/c", "lattice_lengths_A": [4.811, 5.646, 6.76], "face": "(10-2)", "cells_in_the_ending": 1, "outer_planes_before_relaxing": "F₂, F₂ at 1.4 Å, Xe₂ at 1.9 Å, F₂ at 2.3 Å", "on_the_relaxed_bare_face": "each element's outermost atom lies at a depth of 0.0 Å for F and 1.9 Å for Xe", "hse06_gap_eV": 4.65, "r2scan_rvv10_gap_without_spin_orbit_coupling_eV": 3.49, "spin_orbit_coupling_included": true, "bare_ionisation_energy_eV": 9.92, "bare_electron_affinity_eV": 5.27}, "film": {"formula": "LaSF", "space_group": "P4/nmm", "lattice_lengths_A": [4.039, 4.039, 6.932], "face": "(001)", "cells_in_the_ending": 1, "outer_planes_before_relaxing": "S, La at 0.8 Å, F₂ at 2.4 Å", "on_the_relaxed_bare_face": "each element's outermost atom lies at a depth of 0.0 Å for S, 1.0 Å for La and 2.6 Å for F", "note": "The lattice lengths are the unstrained crystal's, and the bare levels the strained film's.", "hse06_gap_eV": 2.35, "r2scan_rvv10_gap_without_spin_orbit_coupling_eV": 1.82, "spin_orbit_coupling_included": true, "bare_ionisation_energy_eV": 7.09, "bare_electron_affinity_eV": 4.73}, "fit": "6 cells of LaSF(001) on 2 of XeF₄(10-2), with [110] along [010], in 92.4 Å² and 228 atoms; the film is strained by −1.1% and −4.5% in the plane and +3.2% along its normal", "values": {"valence_offset_eV": 2.02, "conduction_offset_eV": -0.27, "work_of_separation_J_per_m2": 0.6, "shortest_distance_across_A": 2.17, "interface_dipole_eV": -0.81, "alignment": "straddling (type I), with the lower conduction edge in LaSF and the higher valence edge in LaSF"}, "standard_errors": {}, "definitions": {"valence_offset_eV": "The film's valence edge less the substrate's.", "conduction_offset_eV": "The film's conduction edge less the substrate's.", "work_of_separation_J_per_m2": "The energy to part the interface into two relaxed slabs, with the film still strained.", "shortest_distance_across_A": "The shortest distance between an atom of the substrate and one of the film.", "interface_dipole_eV": "How far joining raises the film's levels against the substrate's, from where a common vacuum level puts them."}, "search": ["the learned potential PET-MAD, with D3's dispersion, relaxed 32 placings, and has a work of separation of 0.91 J/m² for this one", "XeF₄ ends, before relaxing and in one cell of its face, in F₂, F₂ at 1.4 Å, Xe₂ at 1.9 Å, F₂ at 2.3 Å", "LaSF ends, before relaxing and in one cell of its face, in S, La at 0.8 Å, F₂ at 2.4 Å"], "other_endings": [], "bonding": "shortest distance across 2.17 Å (La–F, the film's atom first); contacts within 1.17 times their covalent radii and 0.7 Å of both atoms' shortest: La–F 6.5 per nm² at 2.17–2.59 Å, S–Xe 2.2 per nm² at 2.47–2.52 Å", "structure": {"cell_A": [[5.646, 0.0, 0.0], [0.0, 16.366, 0.0], [0.0, 0.0, 56.0]], "symbols": "F F F F Xe Xe F F F F F F F F Xe Xe F F F F F F F F Xe Xe F F F F F F F F Xe Xe F F F F F F F F Xe Xe F F F F F F F F Xe Xe F F F F F F F F Xe Xe F F F F F F F F Xe Xe F F F F F F F F Xe Xe F F F F F F F F Xe Xe F F F F F F F F Xe Xe F F F F F F F F Xe Xe F F F F S La F F La S S La F F La S S La F F La S S La F F La S S La F F La S S La F F La S S La F F La S S La F F La S S La F F La S S La F F La S S La F F La S S La F F La S S La F F La S S La F F La S S La F F La S S La F F La S S La F F La S S La F F La S", "substrate_atoms": 120, "positions_from_the_learned_potential_A": [[2.79, 3.12, 7.26], [5.57, 7.16, 7.24], [4.87, 4.94, 8.76], [3.55, 0.88, 8.73], [2.78, 2.65, 9.15], [5.63, 6.73, 9.14], [0.73, 0.34, 9.51], [2.03, 4.43, 9.56], [2.9, 6.92, 10.66], [5.54, 2.8, 10.66], [2.75, 2.18, 11.08], [0.06, 6.29, 11.08], [4.85, 0.58, 12.19], [3.62, 4.68, 12.18], [2.81, 6.43, 12.59], [5.65, 2.34, 12.59], [0.8, 4.1, 12.98], [2.0, 0.0, 13.0], [2.94, 2.45, 14.08], [5.53, 6.54, 14.08], [2.71, 5.93, 14.51], [0.11, 1.84, 14.51], [4.75, 4.24, 15.49], [3.72, 0.15, 15.49], [2.82, 1.84, 15.96], [0.0, 5.93, 15.96], [0.89, 7.62, 16.43], [1.93, 3.53, 16.43], [2.94, 5.93, 17.41], [5.53, 1.84, 17.41], [2.71, 1.23, 17.83], [0.11, 5.32, 17.83], [4.75, 7.72, 18.81], [3.72, 3.62, 18.81], [2.82, 5.32, 19.28], [0.0, 1.23, 19.28], [0.89, 2.92, 19.75], [1.93, 7.01, 19.75], [2.94, 1.22, 20.73], [5.53, 5.31, 20.73], [2.71, 4.71, 21.16], [0.11, 0.62, 21.16], [4.77, 3.05, 22.23], [3.69, 7.22, 22.35], [2.84, 0.57, 22.61], [0.06, 4.75, 22.62], [1.0, 6.45, 23.03], [1.83, 2.19, 23.14], [2.89, 4.39, 23.91], [5.57, 0.65, 24.66], [2.76, 16.32, 24.52], [0.19, 4.15, 24.55], [4.86, 6.64, 25.16], [3.71, 2.59, 25.87], [3.01, 4.45, 25.84], [0.26, 0.42, 26.64], [0.62, 2.28, 27.71], [2.23, 6.25, 25.74], [3.27, 5.04, 27.86], [0.42, 7.66, 27.75], [2.79, 11.3, 7.26], [5.57, 15.34, 7.24], [4.87, 13.12, 8.76], [3.55, 9.06, 8.73], [2.78, 10.83, 9.15], [5.63, 14.91, 9.14], [0.73, 8.52, 9.51], [2.03, 12.61, 9.56], [2.9, 15.1, 10.66], [5.54, 10.98, 10.66], [2.75, 10.36, 11.08], [0.06, 14.47, 11.08], [4.85, 8.76, 12.19], [3.62, 12.86, 12.18], [2.81, 14.61, 12.59], [5.65, 10.52, 12.59], [0.8, 12.28, 12.98], [2.0, 8.19, 13.0], [2.94, 10.63, 14.08], [5.53, 14.72, 14.08], [2.71, 14.12, 14.51], [0.11, 10.03, 14.51], [4.75, 12.42, 15.49], [3.72, 8.33, 15.49], [2.82, 10.02, 15.96], [0.0, 14.11, 15.96], [0.89, 15.81, 16.43], [1.93, 11.72, 16.43], [2.94, 14.11, 17.41], [5.53, 10.02, 17.41], [2.71, 9.41, 17.83], [0.11, 13.5, 17.83], [4.75, 15.9, 18.81], [3.72, 11.81, 18.81], [2.82, 13.5, 19.28], [0.0, 9.41, 19.28], [0.89, 11.1, 19.75], [1.93, 15.19, 19.75], [2.94, 9.41, 20.73], [5.53, 13.5, 20.73], [2.71, 12.89, 21.16], [0.11, 8.8, 21.16], [4.84, 11.27, 22.31], [3.8, 15.28, 22.12], [2.82, 8.98, 22.65], [0.01, 13.05, 22.65], [0.83, 14.8, 23.02], [1.96, 10.71, 23.1], [2.92, 13.14, 24.44], [5.48, 9.02, 23.97], [2.74, 8.6, 24.63], [0.19, 12.71, 24.63], [5.63, 14.93, 26.13], [3.94, 11.09, 25.36], [2.63, 12.28, 26.18], [0.01, 8.34, 25.78], [0.77, 10.09, 26.27], [1.13, 12.93, 27.64], [3.07, 10.75, 27.75], [3.27, 15.96, 27.87], [0.53, 2.34, 48.76], [0.53, 15.97, 47.8], [4.77, 0.97, 46.15], [1.94, 0.97, 46.15], [0.53, 2.33, 44.5], [0.53, 15.97, 43.61], [0.53, 2.34, 41.5], [0.53, 15.97, 40.61], [4.76, 0.97, 38.98], [1.94, 0.97, 38.98], [0.53, 2.33, 37.35], [0.53, 15.97, 36.46], [0.53, 2.34, 34.35], [0.53, 15.96, 33.4], [4.81, 0.96, 31.8], [1.89, 0.95, 31.79], [0.53, 2.41, 30.13], [0.5, 15.98, 29.07], [0.53, 7.79, 48.76], [0.53, 5.06, 47.8], [4.77, 6.42, 46.15], [1.94, 6.42, 46.15], [0.53, 7.79, 44.5], [0.53, 5.06, 43.61], [0.53, 7.79, 41.5], [0.53, 5.06, 40.61], [4.76, 6.43, 38.98], [1.94, 6.43, 38.98], [0.53, 7.79, 37.35], [0.53, 5.06, 36.46], [0.53, 7.79, 34.35], [0.52, 5.07, 33.44], [4.75, 6.42, 31.88], [1.92, 6.42, 31.88], [0.5, 7.77, 30.14], [0.48, 5.04, 29.35], [3.36, 5.07, 48.76], [3.35, 2.34, 47.8], [1.94, 3.7, 46.15], [4.76, 3.7, 46.15], [3.35, 5.06, 44.5], [3.35, 2.34, 43.61], [3.35, 5.06, 41.5], [3.35, 2.34, 40.61], [1.94, 3.7, 38.98], [4.76, 3.7, 38.98], [3.35, 5.06, 37.35], [3.35, 2.34, 36.46], [3.35, 5.06, 34.35], [3.35, 2.32, 33.38], [1.92, 3.7, 31.88], [4.77, 3.7, 31.89], [3.33, 5.08, 30.2], [3.37, 2.39, 29.4], [0.53, 13.25, 48.76], [0.53, 10.52, 47.8], [4.77, 11.88, 46.15], [1.94, 11.88, 46.15], [0.53, 13.24, 44.5], [0.53, 10.52, 43.61], [0.53, 13.25, 41.5], [0.53, 10.52, 40.61], [4.76, 11.88, 38.98], [1.94, 11.88, 38.98], [0.53, 13.24, 37.35], [0.53, 10.52, 36.46], [0.53, 13.25, 34.35], [0.52, 10.52, 33.4], [4.79, 11.87, 31.86], [1.94, 11.88, 31.82], [0.6, 13.15, 30.01], [0.46, 10.47, 29.38], [3.36, 10.52, 48.76], [3.35, 7.79, 47.8], [1.94, 9.15, 46.15], [4.76, 9.15, 46.15], [3.35, 10.52, 44.5], [3.35, 7.79, 43.61], [3.35, 10.52, 41.5], [3.35, 7.79, 40.61], [1.94, 9.15, 38.98], [4.76, 9.15, 38.98], [3.35, 10.52, 37.35], [3.35, 7.79, 36.46], [3.35, 10.52, 34.35], [3.34, 7.8, 33.42], [1.93, 9.15, 31.86], [4.75, 9.13, 31.87], [3.33, 10.48, 30.07], [3.31, 7.78, 29.35], [3.36, 15.98, 48.76], [3.35, 13.25, 47.8], [1.94, 14.61, 46.15], [4.76, 14.61, 46.15], [3.35, 15.97, 44.5], [3.35, 13.25, 43.61], [3.35, 15.97, 41.5], [3.35, 13.25, 40.61], [1.94, 14.61, 38.98], [4.76, 14.61, 38.98], [3.35, 15.97, 37.35], [3.35, 13.25, 36.46], [3.35, 15.97, 34.35], [3.37, 13.25, 33.31], [1.9, 14.63, 31.74], [4.85, 14.65, 31.79], [3.35, 16.0, 30.02], [3.5, 13.24, 29.43]], "relaxed_positions_A": [[2.79, 3.12, 7.26], [5.57, 7.16, 7.24], [4.87, 4.94, 8.76], [3.55, 0.88, 8.73], [2.78, 2.65, 9.15], [5.63, 6.73, 9.14], [0.73, 0.34, 9.51], [2.03, 4.43, 9.56], [2.9, 6.92, 10.66], [5.54, 2.8, 10.66], [2.75, 2.18, 11.08], [0.06, 6.29, 11.08], [4.85, 0.58, 12.19], [3.62, 4.68, 12.18], [2.81, 6.43, 12.59], [5.65, 2.34, 12.59], [0.8, 4.1, 12.98], [2.0, 0.0, 13.0], [2.94, 2.45, 14.08], [5.53, 6.54, 14.08], [2.71, 5.93, 14.51], [0.11, 1.84, 14.51], [4.75, 4.24, 15.49], [3.72, 0.15, 15.49], [2.82, 1.84, 15.96], [0.0, 5.93, 15.96], [0.89, 7.62, 16.43], [1.93, 3.53, 16.43], [2.94, 5.93, 17.41], [5.53, 1.84, 17.41], [2.71, 1.23, 17.83], [0.11, 5.32, 17.83], [4.75, 7.72, 18.81], [3.72, 3.62, 18.81], [2.82, 5.32, 19.28], [0.0, 1.23, 19.28], [0.89, 2.92, 19.75], [1.93, 7.01, 19.75], [2.94, 1.22, 20.73], [5.53, 5.31, 20.73], [2.71, 4.71, 21.16], [0.11, 0.62, 21.16], [4.83, 3.11, 22.27], [3.68, 7.25, 22.41], [2.84, 0.68, 22.64], [0.03, 4.85, 22.62], [0.88, 6.58, 22.95], [1.97, 2.37, 23.09], [2.88, 4.86, 23.86], [5.61, 0.9, 24.85], [2.78, 16.46, 24.52], [0.16, 4.41, 24.55], [5.11, 7.16, 25.56], [3.64, 2.87, 25.55], [2.99, 4.7, 25.78], [0.08, 0.16, 26.73], [0.42, 1.99, 27.61], [2.27, 6.49, 25.99], [3.21, 4.54, 27.76], [0.19, 7.33, 27.86], [2.79, 11.3, 7.26], [5.57, 15.34, 7.24], [4.87, 13.12, 8.76], [3.55, 9.06, 8.73], [2.78, 10.83, 9.15], [5.63, 14.91, 9.14], [0.73, 8.52, 9.51], [2.03, 12.61, 9.56], [2.9, 15.1, 10.66], [5.54, 10.98, 10.66], [2.75, 10.36, 11.08], [0.06, 14.47, 11.08], [4.85, 8.76, 12.19], [3.62, 12.86, 12.18], [2.81, 14.61, 12.59], [5.65, 10.52, 12.59], [0.8, 12.28, 12.98], [2.0, 8.19, 13.0], [2.94, 10.63, 14.08], [5.53, 14.72, 14.08], [2.71, 14.12, 14.51], [0.11, 10.03, 14.51], [4.75, 12.42, 15.49], [3.72, 8.33, 15.49], [2.82, 10.02, 15.96], [0.0, 14.11, 15.96], [0.89, 15.81, 16.43], [1.93, 11.72, 16.43], [2.94, 14.11, 17.41], [5.53, 10.02, 17.41], [2.71, 9.41, 17.83], [0.11, 13.5, 17.83], [4.75, 15.9, 18.81], [3.72, 11.81, 18.81], [2.82, 13.5, 19.28], [0.0, 9.41, 19.28], [0.89, 11.1, 19.75], [1.93, 15.19, 19.75], [2.94, 9.41, 20.73], [5.53, 13.5, 20.73], [2.71, 12.89, 21.16], [0.11, 8.8, 21.16], [4.87, 11.27, 22.26], [3.68, 15.33, 22.19], [2.87, 9.03, 22.67], [0.01, 13.03, 22.64], [0.81, 14.78, 23.03], [2.05, 10.78, 22.91], [2.85, 12.74, 24.77], [5.6, 9.27, 24.44], [2.79, 8.8, 24.62], [0.14, 12.57, 24.51], [5.38, 14.77, 25.97], [4.43, 12.25, 26.58], [2.62, 12.74, 26.76], [0.14, 8.86, 26.36], [0.74, 10.73, 26.18], [0.73, 13.09, 27.84], [3.16, 10.11, 27.82], [3.06, 15.5, 27.9], [0.34, 1.92, 48.72], [0.33, 15.55, 47.76], [4.57, 0.55, 46.1], [1.74, 0.54, 46.1], [0.33, 1.91, 44.46], [0.33, 15.55, 43.57], [0.33, 1.91, 41.46], [0.33, 15.55, 40.57], [4.56, 0.55, 38.94], [1.74, 0.55, 38.94], [0.33, 1.91, 37.31], [0.33, 15.55, 36.42], [0.33, 1.91, 34.31], [0.32, 15.56, 33.43], [4.6, 0.52, 31.79], [1.68, 0.52, 31.77], [0.33, 2.05, 30.2], [0.26, 15.67, 29.1], [0.34, 7.37, 48.72], [0.33, 4.64, 47.76], [4.57, 6.0, 46.1], [1.74, 6.0, 46.1], [0.33, 7.36, 44.46], [0.33, 4.64, 43.57], [0.33, 7.37, 41.46], [0.33, 4.64, 40.57], [4.56, 6.0, 38.94], [1.74, 6.0, 38.94], [0.33, 7.36, 37.31], [0.33, 4.64, 36.42], [0.33, 7.37, 34.31], [0.33, 4.65, 33.47], [4.57, 5.99, 31.87], [1.73, 5.99, 31.87], [0.33, 7.3, 30.19], [0.34, 4.62, 29.29], [3.16, 4.64, 48.72], [3.16, 1.91, 47.76], [1.75, 3.27, 46.1], [4.57, 3.27, 46.1], [3.15, 4.64, 44.46], [3.15, 1.91, 43.57], [3.15, 4.64, 41.46], [3.15, 1.91, 40.57], [1.74, 3.27, 38.94], [4.56, 3.27, 38.94], [3.15, 4.64, 37.31], [3.15, 1.91, 36.42], [3.15, 4.64, 34.31], [3.15, 1.92, 33.42], [1.74, 3.28, 31.87], [4.57, 3.28, 31.87], [3.15, 4.65, 30.23], [3.17, 1.96, 29.31], [0.34, 12.83, 48.72], [0.33, 10.1, 47.76], [4.57, 11.46, 46.1], [1.74, 11.46, 46.1], [0.33, 12.82, 44.46], [0.33, 10.09, 43.57], [0.33, 12.82, 41.46], [0.33, 10.09, 40.57], [4.56, 11.46, 38.94], [1.74, 11.46, 38.94], [0.33, 12.82, 37.31], [0.33, 10.09, 36.42], [0.33, 12.82, 34.31], [0.33, 10.08, 33.4], [4.56, 11.48, 31.67], [1.76, 11.47, 31.69], [0.37, 12.74, 30.12], [0.34, 10.02, 29.07], [3.16, 10.1, 48.72], [3.16, 7.37, 47.76], [1.75, 8.73, 46.1], [4.57, 8.73, 46.1], [3.15, 10.09, 44.46], [3.15, 7.37, 43.57], [3.15, 10.09, 41.46], [3.15, 7.37, 40.57], [1.74, 8.73, 38.94], [4.56, 8.73, 38.94], [3.15, 10.09, 37.31], [3.15, 7.37, 36.42], [3.15, 10.09, 34.31], [3.15, 7.37, 33.4], [1.72, 8.76, 31.8], [4.59, 8.75, 31.8], [3.16, 9.93, 29.98], [3.13, 7.26, 29.31], [3.16, 15.55, 48.72], [3.16, 12.82, 47.76], [1.75, 14.18, 46.1], [4.57, 14.18, 46.1], [3.15, 15.55, 44.46], [3.15, 12.82, 43.57], [3.15, 15.55, 41.46], [3.15, 12.82, 40.57], [1.74, 14.18, 38.94], [4.56, 14.18, 38.94], [3.15, 15.55, 37.31], [3.15, 12.82, 36.42], [3.15, 15.55, 34.31], [3.16, 12.81, 33.4], [1.71, 14.18, 31.65], [4.57, 14.16, 31.62], [3.12, 15.68, 30.08], [3.21, 12.8, 29.16]], "largest_force_eV_per_A": 0.071}, "notes_on_the_results": {"warnings": ["In the slab of LaSF, the elements' potentials have shifted from the bulk's by amounts that differ by 0.29 eV, and their mean places its edges.", "The joined cell has rearranged, moving an atom of F in XeF₄ by 2.7 Å, and another search could end elsewhere.", "The crystals have begun to react or mix, and the values include that. These atoms have lost at least half of their shortest bonds to their own crystal, and are bonded to the other: 2 F of XeF₄ (from Xe to La)."]}, "run_times": ["structure search with the learned potential PET-MAD and D3 (228 atoms): 1,072 s on 16 vCPUs (AMD EPYC).", "r²SCAN+rVV10 potentials and edges of a bulk crystal in our DFT code, 2 runs (6 to 10 atoms): 9 to 11 s each on 16 vCPUs (AMD EPYC, Intel Xeon).", "HSE06 band edges of a bulk crystal in our DFT code, 2 runs (6 to 10 atoms): 10 to 19 s each on 16 vCPUs (AMD EPYC, Intel Xeon).", "r²SCAN+rVV10 relaxation of a slab in our DFT code, 5 runs (108 to 228 atoms): 46 to 3,816 s each on 16 vCPUs (AMD EPYC, Intel Xeon).", "r²SCAN+rVV10 single point of a slab in our DFT code, 3 runs (108 to 228 atoms): 44 to 701 s each on 16 vCPUs (Intel Xeon)."]}